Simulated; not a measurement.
{"series": "Pairs of Ti on a site of Zr with a defect on a site of O in monoclinic ZrO2, at the charge 0", "what_changes": "the partner", "about": "These values are gathered from the members' own records, and the series may have further members that aren't given here. A pair of members is compared in the methods that have both. The methods disagree on it if two put it in opposite orders, each by more than any stated margin, and it's otherwise too close to tell if one is within that margin. Signs are counted likewise. A percentage is null where the mean size is within the margin. Agreement between methods doesn't show that they're right.", "quantities": [{"quantity": "the relaxation volume, in Å³", "methods_and_checks": ["Plane-wave PAW DFT, from supercells' stresses, with each method on its own lattice. Against measurements, and as a share of their mean size, HSE06 missed the volumes of 12 dopants in Si, Ge, GaAs and diamond by 20% on average, the pressure shifts of 16 levels in Si, Ge, GaAs and InP by 19%, and the traceless dipoles of 6 defects in Si and diamond by 26%, with every clear sign right. Most of those levels' shifts are largely the band's own. No other host was checked, and so no oxide or nitride."], "members": [{"member": "F on a site of O", "HSE06": -3.2, "DD-r²SCAN": -3.5, "r²SCAN": -3.7}, {"member": "a vacancy of O", "HSE06": -4.1, "DD-r²SCAN": -4.0, "r²SCAN": -4.0}], "agreement": {"margin": 0.7, "all methods": {"on_each_member's_sign": {"agree": 2, "disagree": 0}, "on_each_pair's_order": {"agree": 0, "disagree": 0, "too_close_to_tell": 1}}, "DD-r²SCAN against HSE06": {"on_each_member's_sign": {"agree": 2, "disagree": 0}, "on_each_pair's_order": {"agree": 0, "disagree": 0, "too_close_to_tell": 1}, "mean_difference": -0.1, "mean_absolute_difference_as_percent_of_the_mean_size": 5.5, "mean_absolute_difference_in_changes_between_members_as_percent_of_their_mean_size": 44.4}, "r²SCAN against HSE06": {"on_each_member's_sign": {"agree": 2, "disagree": 0}, "on_each_pair's_order": {"agree": 0, "disagree": 0, "too_close_to_tell": 1}, "mean_difference": -0.2, "mean_absolute_difference_as_percent_of_the_mean_size": 8.2, "mean_absolute_difference_in_changes_between_members_as_percent_of_their_mean_size": 66.7}}}]}